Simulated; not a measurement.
{"subject": "Diffusion of F along the coincidence interface of Rh(111) with Ti-terminated TiN(111)", "series": ["Solutes and the host's own atoms diffusing along the coincidence interface of Rh(111) with Ti-terminated TiN(111), in which the moving element changes", "Diffusion of F along interfaces of Rh (fcc), in which the liner or cap changes"], "method": "Plane-wave PAW r²SCAN, at a cutoff of 570 eV, with no spin–orbit coupling, zero-point energy, tunnelling or entropy. The periodic cell has 187 sites and one defect, 10.7 Å from its images. Its size is fixed, as are the atoms at its second interface, 13.2 Å away through the Rh and 9.4 Å on the other side. The perfect crystal's cell has 108 sites, and meshes that are about as dense. A learned potential proposed the defect's forms and the hops between them, some of several atoms at once, from 4.5 Å into the Rh, where heights are negative, to 1.0 Å beyond the interface. The guest wasn't tried on the sites of the TiN or inside that, where it may lie lower. An optimiser of ours then relaxed on r²SCAN's forces the forms that might be lowest, and the forms and saddles of the lowest routes, aiming at 0.03 eV/Å, on 4 k-points and with a Gaussian smearing of 0.25 eV. Those runs had no spin. It passed by those of the host's hops that the potential, corrected by the case's DFT results, put about 0.3 eV or more under their route's top. Hops in which atoms pass from site to site in a ring round the cell were left out. Each relaxed hop was traced from end to end, in steps that move no atom by more than about 1 Å, so a short one may have no points but its ends and its top. No frequencies were calculated. Each energy is a single point on 25 k-points, with a search for lower electronic states, extrapolated from a smearing of 0.15 eV. There the program solves a few k-points and interpolates to the rest, and the search's trials take a coarser mesh. The other methods are such single points on r²SCAN's deciding structures, on 25 k-points, scaled to their own volume of Rh: PBEsol (510 eV, lengths × 0.9943) and RPBE (510 eV, lengths × 1.0142). Lengths, charges and moments are r²SCAN's. A route is a chain of hops that carries F on without end, at least partly along the named direction, and its migration barrier is its highest point over that defect's lowest form. A guest and its vacancy or extra atom travel together, within about half the cell's width, so routes on which they part are left out. Each activation energy counts from the lowest state in its own cell, so where the interface binds the mover it can have a higher one than the crystal and still carry more. An activation energy adds the cost of forming that defect from the lowest state of F in the same cell, with the host's atoms taken from or given to the perfect crystal.", "known_errors": "In random cases without a gap, a second search, twice as hard and on another potential, changed the easiest direction's value by 0.03 eV on average (2% of the mean value), and by over 0.1 eV in 4 of 32, and the other direction's by 0.02 eV on average (1% of the mean value), and by over 0.1 eV in 3 of 32. In tests, mostly of metals' grain boundaries, a new search in a cell of about twice the area changed the easiest direction's value by 0.15 eV on average (8% of the mean value), and by over 0.1 eV in 7 of 12, and the other direction's by 0.13 eV on average (6% of the mean value), and by over 0.1 eV in 3 of 11. One ordered boundary or interface at 0 K isn't a real one, which is more disordered and has many routes.", "lab_check": "This sort missed its lab check, of activation energies along wires' interfaces. Differences between liners or caps were off by 0.39 eV, or 128% of their measured size. Real liners and caps are often amorphous, and ours are crystals.", "clean_interface": {"method": "r²SCAN", "surface_cells_of_wire_and_partner": [16, 13], "angle_between_their_shortest_lattice_vectors_deg": 13.9, "wire_strain_percent": 0, "partner_principal_strains_percent": [-0.4, -0.4], "wire_thickness_A": 13.2, "partner_thickness_A": 9.4, "wire_atoms_in_a_full_layer": 16, "wire_atoms_added_at_the_interface": 0, "wires_outer_layers": [{"atoms": 16, "spacing_from_the_partners_first_layer_A": 2.15}], "pairs_across_the_interface": {"Rh-N": {"shortest_A": 3.32}, "Rh-Ti": {"shortest_A": 2.34, "within_3.62_A": {"pairs_per_nm2": 54.0, "mean_A": 2.91}}}, "work_of_separation_J_m2": 5.56, "work_of_parting_one_layer_within_the_wire_J_m2": 3.4, "found_by": "learned potentials' searches over translations and the number of the wire's atoms, with the lowest forms relaxed in r²SCAN. The orientation and termination were chosen, and the interface was kept sharp."}, "in_the_perfect_crystal": [{"defect": "F on a site", "searched": {"PET-MAD": {"starts": 5, "forms": 1}, "r²SCAN": {"forms": 1}}, "forms": [{"form": "A", "F": {"neighbours_A": {"Rh": [2.3, 2.32, 2.32]}, "next_atom_beyond_those_A": 2.74, "Voronoi_volume_A3": 13.7, "from_the_nearest_Rh_site_A": 0.54, "Bader_charge_e": -0.68}, "over_the_lowest_form_eV": {"r²SCAN": 0.0}}], "lowest_form_over_the_lowest_state_of_F_here_eV": {"r²SCAN": 0.0, "PBEsol": 0.0, "RPBE": 0.0}}, {"defect": "F in place of Rh, with one Rh vacancy", "searched": {"PET-MAD": {"starts": 24, "forms": 8, "paths": 136}, "r²SCAN": {"forms": 1, "paths": 1}}, "forms": [{"form": "A", "F": {"neighbours_A": {"Rh": [2.29, 2.3, 2.31, 2.32]}, "next_atom_beyond_those_A": 3.01, "Voronoi_volume_A3": 16.3, "from_the_nearest_Rh_site_A": 1.34, "Bader_charge_e": -0.68}, "emptiest_Rh_site_before_it_was_emptied": {"neighbours_A": {"Rh": [2.69, 2.69, 2.69, 2.69, 2.69, 2.69, 2.69, 2.69, 2.69, 2.69, 2.69, 2.69]}, "next_atom_beyond_those_A": 3.8, "Voronoi_volume_A3": 13.7}, "nearest_atom_to_that_site_now_A": 1.34, "F_to_that_A": 1.34, "over_the_lowest_form_eV": {"r²SCAN": 0.0}}], "lowest_form_over_the_lowest_state_of_F_here_eV": {"r²SCAN": 0.72, "PBEsol": 0.96, "RPBE": 0.68}, "main_hops": [{"hop": 1, "between_forms": ["A", "A"], "atoms_that_move_A": [["Rh", 2.65], ["F", 1.34]], "F_at_the_top": {"neighbours_A": {"Rh": [2.11, 2.43, 2.5, 2.51, 2.57, 2.66, 2.73, 2.77, 2.79]}, "next_atom_beyond_those_A": 2.96, "Voronoi_volume_A3": 12.9, "Bader_charge_e": -0.69}, "top_over_its_two_ends_eV": {"r²SCAN": [1.91, 1.91]}, "top_over_the_lowest_form_eV": {"r²SCAN": 1.91}}], "lowest_route_in_any_direction": {"hops_in_a_repeat": 2, "repeat_A": 2.69, "highest_hop": 1, "migration_barrier_eV": {"r²SCAN": 1.91, "PBEsol": 2.0, "RPBE": 1.81}}}, {"defect": "F as an interstitial", "searched": {"PET-MAD": {"starts": 23, "forms": 2, "paths": 8}, "r²SCAN": {"forms": 2, "paths": 1}}, "forms": [{"form": "A", "F": {"neighbours_A": {"Rh": [1.99, 1.99, 1.99, 1.99]}, "next_atom_beyond_those_A": 3.15, "Voronoi_volume_A3": 11.0, "Bader_charge_e": -0.65}, "over_the_lowest_form_eV": {"r²SCAN": 0.0}}, {"form": "B", "F": {"neighbours_A": {"Rh": [2.13, 2.14, 2.14, 2.16, 2.16, 2.17]}, "next_atom_beyond_those_A": 3.24, "Voronoi_volume_A3": 9.9, "Bader_charge_e": -0.7}, "over_the_lowest_form_eV": {"r²SCAN": 1.04}}], "lowest_form_over_the_lowest_state_of_F_here_eV": {"r²SCAN": 1.42, "PBEsol": 1.62, "RPBE": 1.52}, "main_hops": [{"hop": 1, "between_forms": ["A", "B"], "atoms_that_move_A": [["F", 1.67]], "F_at_the_top": {"neighbours_A": {"Rh": [2.13, 2.14, 2.14, 2.16, 2.16, 2.17]}, "next_atom_beyond_those_A": 3.24, "Voronoi_volume_A3": 9.9, "Bader_charge_e": -0.7}, "top": "Its higher end, as no barrier was found between the two.", "top_over_its_two_ends_eV": {"r²SCAN": [1.04, 0.0]}, "top_over_the_lowest_form_eV": {"r²SCAN": 1.04}}], "lowest_route_in_any_direction": {"hops_in_a_repeat": 2, "repeat_A": 2.69, "highest_hop": 1, "migration_barrier_eV": {"r²SCAN": 1.04, "PBEsol": 0.84, "RPBE": 0.8}}}], "at_the_interface": [{"defect": "F on a site", "searched": {"PET-MAD": {"starts": 28, "forms": 12}, "r²SCAN": {"forms": 2}}, "forms": [{"form": "A", "F": {"height_A": 0.09, "neighbours_A": {"Ti": [1.99, 2.01, 2.09]}, "next_atom_beyond_those_A": 2.7, "Voronoi_volume_A3": 13.5, "from_the_nearest_Rh_site_A": 1.16, "Bader_charge_e": -0.81}, "over_the_lowest_form_eV": {"r²SCAN": 0.0}}, {"form": "B", "F": {"height_A": 0.1, "neighbours_A": {"Ti": [1.95, 2.08, 2.09]}, "next_atom_beyond_those_A": 2.47, "Voronoi_volume_A3": 13.3, "from_the_nearest_Rh_site_A": 1.3, "Bader_charge_e": -0.81}, "over_the_lowest_form_eV": {"r²SCAN": 0.06}}], "lowest_form_over_the_lowest_state_of_F_here_eV": {"r²SCAN": 0.07, "PBEsol": 0.2, "RPBE": 0.01}}, {"defect": "F in place of Rh, with one Rh vacancy", "searched": {"PET-MAD": {"starts": 292, "forms": 261, "paths": 559}, "r²SCAN": {"forms": 22, "paths": 16, "further_tops_looked_at": 11}}, "forms": [{"form": "A", "F": {"height_A": -0.07, "neighbours_A": {"Ti": [2.01, 2.05, 2.32], "Rh": [2.32]}, "next_atom_beyond_those_A": 2.68, "Voronoi_volume_A3": 15.4, "from_the_nearest_Rh_site_A": 1.78, "Bader_charge_e": -0.81}, "emptiest_Rh_site_before_it_was_emptied": {"height_A": -1.18, "neighbours_A": {"Ti": [2.34], "Rh": [2.65, 2.65, 2.65, 2.66, 2.68, 2.69, 2.7, 2.71, 2.73]}, "next_atom_beyond_those_A": 3.4, "Voronoi_volume_A3": 14.0}, "nearest_atom_to_that_site_now_A": 1.82, "F_to_that_A": 1.82, "over_the_lowest_form_eV": {"r²SCAN": 0.0}}, {"form": "B", "F": {"height_A": -0.04, "neighbours_A": {"Ti": [2.04, 2.07, 2.13]}, "next_atom_beyond_those_A": 2.63, "Voronoi_volume_A3": 15.6, "from_the_nearest_Rh_site_A": 1.54, "Bader_charge_e": -0.82}, "emptiest_Rh_site_before_it_was_emptied": {"height_A": -1.18, "neighbours_A": {"Ti": [2.34], "Rh": [2.65, 2.65, 2.65, 2.66, 2.68, 2.69, 2.7, 2.71, 2.73]}, "next_atom_beyond_those_A": 3.4, "Voronoi_volume_A3": 14.0}, "nearest_atom_to_that_site_now_A": 1.91, "F_to_that_A": 1.91, "over_the_lowest_form_eV": {"r²SCAN": 0.08}}, {"form": "C", "F": {"height_A": -0.05, "neighbours_A": {"Ti": [2.01, 2.05, 2.23], "Rh": [2.42]}, "next_atom_beyond_those_A": 2.72, "Voronoi_volume_A3": 14.9, "from_the_nearest_Rh_site_A": 1.24, "Bader_charge_e": -0.82}, "emptiest_Rh_site_before_it_was_emptied": {"height_A": -1.18, "neighbours_A": {"Ti": [2.34], "Rh": [2.65, 2.65, 2.65, 2.66, 2.68, 2.69, 2.7, 2.71, 2.73]}, "next_atom_beyond_those_A": 3.4, "Voronoi_volume_A3": 14.0}, "nearest_atom_to_that_site_now_A": 2.18, "F_to_that_A": 2.43, "over_the_lowest_form_eV": {"r²SCAN": 0.33}}, {"form": "D", "F": {"height_A": 0.07, "neighbours_A": {"Ti": [2.0, 2.0, 2.1]}, "next_atom_beyond_those_A": 2.67, "Voronoi_volume_A3": 13.6, "from_the_nearest_Rh_site_A": 1.14, "Bader_charge_e": -0.81}, "emptiest_Rh_site_before_it_was_emptied": {"height_A": -1.05, "neighbours_A": {"Ti": [2.47, 2.77], "Rh": [2.62, 2.68, 2.69, 2.72, 2.72, 2.74, 2.74, 2.76, 2.79]}, "next_atom_beyond_those_A": 3.15, "Voronoi_volume_A3": 14.2}, "nearest_atom_to_that_site_now_A": 2.27, "F_to_that_A": 5.34, "over_the_lowest_form_eV": {"r²SCAN": 1.17}}, {"form": "E", "F": {"height_A": 0.07, "neighbours_A": {"Ti": [1.99, 2.03, 2.1]}, "next_atom_beyond_those_A": 2.65, "Voronoi_volume_A3": 13.6, "from_the_nearest_Rh_site_A": 1.14, "Bader_charge_e": -0.81}, "emptiest_Rh_site_before_it_was_emptied": {"height_A": -1.06, "neighbours_A": {"Ti": [2.47, 2.78], "Rh": [2.62, 2.66, 2.68, 2.71, 2.72, 2.73, 2.74, 2.77, 2.8]}, "next_atom_beyond_those_A": 3.13, "Voronoi_volume_A3": 14.2}, "nearest_atom_to_that_site_now_A": 2.3, "F_to_that_A": 4.62, "over_the_lowest_form_eV": {"r²SCAN": 1.21}}], "lowest_form_over_the_lowest_state_of_F_here_eV": {"r²SCAN": 0.78, "PBEsol": 0.93, "RPBE": 0.61}, "main_hops": [{"hop": 1, "between_forms": ["A", "C"], "atoms_that_move_A": [["F", 2.56], ["Rh", 2.53]], "F_at_the_top": {"height_A": -0.51, "neighbours_A": {"Ti": [1.92, 2.58], "Rh": [2.27, 2.42, 2.42]}, "next_atom_beyond_those_A": 2.81, "Voronoi_volume_A3": 13.1, "Bader_charge_e": -0.77}, "top_over_its_two_ends_eV": {"r²SCAN": [1.87, 1.55]}, "top_over_the_lowest_form_eV": {"r²SCAN": 1.87}}, {"hop": 2, "between_forms": ["one that isn't listed", "one that isn't listed"], "atoms_that_move_A": [["Rh", 2.39]], "Rh_at_the_top": {"height_A": -0.86, "neighbours_A": {"Ti": [2.43, 2.57, 2.58], "Rh": [2.51, 2.54, 2.62]}, "next_atom_beyond_those_A": 3.11, "Voronoi_volume_A3": 16.9, "Bader_charge_e": -0.7}, "top_over_the_lowest_form_eV": {"r²SCAN": 2.15}}, {"hop": 3, "between_forms": ["E", "D"], "atoms_that_move_A": [["Rh", 2.72]], "Rh_at_the_top": {"height_A": -0.89, "neighbours_A": {"Rh": [2.47, 2.54, 2.62], "Ti": [2.48, 2.51]}, "next_atom_beyond_those_A": 2.93, "Voronoi_volume_A3": 16.5, "Bader_charge_e": -0.62}, "top_over_its_two_ends_eV": {"r²SCAN": [1.04, 1.08]}, "top_over_the_lowest_form_eV": {"r²SCAN": 2.25}}], "lowest_route_along_[-101]": {"hops_in_a_repeat": 34, "repeat_A": {"[-101]": 5.38, "[1-21]": 9.31}, "highest_hop": 3, "migration_barrier_eV": {"r²SCAN": 2.25, "PBEsol": 2.51, "RPBE": 2.15}}, "lowest_route_along_[1-21]": {"hops_in_a_repeat": 34, "repeat_A": {"[-101]": 5.38, "[1-21]": 9.31}, "highest_hop": 3, "migration_barrier_eV": {"r²SCAN": 2.25, "PBEsol": 2.51, "RPBE": 2.15}}}, {"defect": "F as an interstitial", "searched": {"PET-MAD": {"starts": 166, "forms": 43, "paths": 71}, "r²SCAN": {"forms": 8, "paths": 7, "further_tops_looked_at": 3}}, "forms": [{"form": "A", "F": {"height_A": 0.5, "neighbours_A": {"Ti": [1.97, 1.97, 1.97]}, "next_atom_beyond_those_A": 2.45, "Voronoi_volume_A3": 10.0, "Bader_charge_e": -0.8}, "over_the_lowest_form_eV": {"r²SCAN": 0.0}}, {"form": "B", "F": {"height_A": 0.49, "neighbours_A": {"Ti": [1.95, 1.97, 1.98], "Rh": [2.19, 2.45], "N": [2.47, 2.48, 2.49]}, "next_atom_beyond_those_A": 2.8, "Voronoi_volume_A3": 9.7, "Bader_charge_e": -0.8}, "over_the_lowest_form_eV": {"r²SCAN": 0.27}}, {"form": "C", "F": {"height_A": 0.49, "neighbours_A": {"Ti": [1.96, 1.96, 1.98], "Rh": [2.16]}, "next_atom_beyond_those_A": 2.46, "Voronoi_volume_A3": 9.5, "Bader_charge_e": -0.8}, "over_the_lowest_form_eV": {"r²SCAN": 0.64}}, {"form": "D", "F": {"height_A": 0.27, "neighbours_A": {"Ti": [1.96, 1.98, 2.0], "Rh": [2.01], "N": [2.19]}, "next_atom_beyond_those_A": 2.57, "Voronoi_volume_A3": 9.7, "Bader_charge_e": -0.8}, "over_the_lowest_form_eV": {"r²SCAN": 1.36}}, {"form": "E", "F": {"height_A": 0.31, "neighbours_A": {"Ti": [1.95, 1.97, 2.01], "Rh": [1.97], "N": [2.18]}, "next_atom_beyond_those_A": 2.61, "Voronoi_volume_A3": 9.8, "Bader_charge_e": -0.79}, "over_the_lowest_form_eV": {"r²SCAN": 1.5}}], "lowest_form_over_the_lowest_state_of_F_here_eV": {"r²SCAN": 0.0, "PBEsol": 0.0, "RPBE": 0.0}, "main_hops": [{"hop": 1, "between_forms": ["B", "D"], "atoms_that_move_A": [["F", 1.73]], "F_at_the_top": {"height_A": 0.12, "neighbours_A": {"Ti": [1.95, 1.96, 2.47], "Rh": [2.16, 2.26, 2.32], "N": [2.3]}, "next_atom_beyond_those_A": 3.09, "Voronoi_volume_A3": 10.0, "Bader_charge_e": -0.8}, "top_over_its_two_ends_eV": {"r²SCAN": [1.3, 0.21]}, "top_over_the_lowest_form_eV": {"r²SCAN": 1.57}}, {"hop": 2, "between_forms": ["D", "C"], "atoms_that_move_A": [["F", 1.65]], "F_at_the_top": {"height_A": 0.36, "neighbours_A": {"Ti": [1.89, 1.9, 2.45], "Rh": [1.95], "N": [2.2]}, "next_atom_beyond_those_A": 2.81, "Voronoi_volume_A3": 10.3, "Bader_charge_e": -0.78}, "top_over_its_two_ends_eV": {"r²SCAN": [0.3, 1.02]}, "top_over_the_lowest_form_eV": {"r²SCAN": 1.66}}, {"hop": 3, "between_forms": ["E", "B"], "atoms_that_move_A": [["F", 1.61]], "F_at_the_top": {"height_A": 0.35, "neighbours_A": {"Ti": [1.89, 1.91, 2.36], "Rh": [1.95], "N": [2.2]}, "next_atom_beyond_those_A": 2.82, "Voronoi_volume_A3": 10.4, "Bader_charge_e": -0.78}, "top_over_its_two_ends_eV": {"r²SCAN": [0.17, 1.4]}, "top_over_the_lowest_form_eV": {"r²SCAN": 1.67}}, {"hop": 4, "between_forms": ["C", "E"], "atoms_that_move_A": [["F", 1.74]], "F_at_the_top": {"height_A": 0.31, "neighbours_A": {"Ti": [1.89, 1.92, 2.41], "Rh": [2.03, 2.44], "N": [2.23]}, "next_atom_beyond_those_A": 2.73, "Voronoi_volume_A3": 9.7, "Bader_charge_e": -0.79}, "top_over_its_two_ends_eV": {"r²SCAN": [1.25, 0.4]}, "top_over_the_lowest_form_eV": {"r²SCAN": 1.9}}], "lowest_route_along_[-101]": {"hops_in_a_repeat": 8, "repeat_A": {"[-101]": 5.38, "[1-21]": 9.31}, "highest_hop": 4, "migration_barrier_eV": {"r²SCAN": 1.9, "PBEsol": 1.8, "RPBE": 1.69}}, "lowest_route_along_[1-21]": {"hops_in_a_repeat": 8, "repeat_A": {"[-101]": 5.38, "[1-21]": 9.31}, "highest_hop": 4, "migration_barrier_eV": {"r²SCAN": 1.9, "PBEsol": 1.8, "RPBE": 1.69}}}], "result": {"in the perfect crystal": {"carried_in_r²SCAN_by": "F as an interstitial", "activation_energy_eV": {"r²SCAN": 2.46, "PBEsol": 2.47, "RPBE": 2.32}}, "along [-101]": {"carried_in_r²SCAN_by": "F as an interstitial", "activation_energy_eV": {"r²SCAN": 1.9, "PBEsol": 1.8, "RPBE": 1.69}}, "along [1-21]": {"carried_in_r²SCAN_by": "F as an interstitial", "activation_energy_eV": {"r²SCAN": 1.9, "PBEsol": 1.8, "RPBE": 1.69}}, "segregation_energy_eV_negative_if_bound": {"r²SCAN": -2.27, "PBEsol": -2.32, "RPBE": -2.03}, "easiest_top_over_the_lowest_state_in_the_perfect_crystal_eV": {"r²SCAN": -0.37, "PBEsol": -0.51, "RPBE": -0.35}, "easiest_direction_less_the_perfect_crystal_eV": {"r²SCAN": -0.56, "PBEsol": -0.66, "RPBE": -0.64}, "agreement": "The methods agree on the sign. In r²SCAN, PBEsol and RPBE the activation energy is lower along the interface. They span 0.10 eV, or 15% of the largest.", "with_the_segregation_energy_counted": {"about": "That difference plus the segregation energy is the change in the activation energy of the flux of F, while it's dilute and in equilibrium with the perfect crystal. A strongly bound one soon fills its sites, and then gains less.", "easiest_direction_less_the_perfect_crystal_eV": {"r²SCAN": -2.84, "PBEsol": -2.98, "RPBE": -2.67}, "agreement": "The methods agree on the sign. In r²SCAN, PBEsol and RPBE that flux has a lower activation energy along the interface. They span 0.31 eV, or 10% of the largest."}, "log10_rates": {"about": "The common logarithm of (kT/h) exp(−E/kT), per second, with that activation energy as E. The prefactor is assumed, and entropies and correlation are left out, so it may be off by a few powers of ten.", "at_100_C": {"easiest direction": {"r²SCAN": -12.8, "PBEsol": -11.4, "RPBE": -9.9, "spread": 2.9}, "perfect crystal": {"r²SCAN": -20.3, "PBEsol": -20.5, "RPBE": -18.4, "spread": 2.1}}, "at_400_C": {"easiest direction": {"r²SCAN": -1.1, "PBEsol": -0.3, "RPBE": 0.5, "spread": 1.6}, "perfect crystal": {"r²SCAN": -5.3, "PBEsol": -5.3, "RPBE": -4.2, "spread": 1.1}}}}, "structures": {"of": "F as an interstitial, at the interface, relaxed in r²SCAN", "cell_A": [[10.7495, 0.0, 0.0], [-5.3747, 9.3093, 0.0], [5.3747, -3.1031, 22.6404]], "interface_at_z_A": 11.32, "symbols": "Rh Rh Rh Rh Rh Rh Rh Rh Rh Rh Rh Rh Rh Rh Rh Rh N N N N N N N N N N N N N Ti Ti Ti Ti Ti Ti Ti Ti Ti Ti Ti Ti Ti Rh Rh Rh Rh Rh Rh Rh Rh Rh Rh Rh Rh Rh Rh Rh Rh Rh Rh Rh Rh Rh Rh Rh Rh Rh Rh Rh Rh Rh Rh Rh Rh Rh Rh Rh Rh Rh Rh Rh Rh Rh Rh Rh Rh Rh Rh Rh Rh Rh Rh Rh Rh Rh Rh Rh Rh Rh Rh Rh Rh Rh Rh Rh Rh Rh Rh Rh Rh Rh Rh Rh Rh Rh Rh Rh Rh Rh Rh Rh Rh Ti Ti Ti Ti Ti Ti Ti Ti Ti Ti Ti Ti Ti N N N N N N N N N N N N N Ti Ti Ti Ti Ti Ti Ti Ti Ti Ti Ti Ti Ti N N N N N N N N N N N N N Ti Ti Ti Ti Ti Ti Ti Ti Ti Ti Ti Ti Ti F", "lowest_form_A": [[-0.01, 6.21, 21.76], [3.95, -0.75, 21.79], [2.63, 1.65, 21.8], [1.39, 3.95, 21.79], [2.73, 6.26, 21.79], [6.63, -0.76, 21.79], [5.28, 1.58, 21.92], [4.09, 3.95, 21.92], [5.47, 6.21, 21.8], [9.43, -0.79, 21.76], [8.0, 1.46, 21.8], [6.73, 3.8, 21.92], [8.09, 6.13, 21.79], [12.08, -0.73, 21.76], [10.71, 1.54, 21.76], [9.42, 3.81, 21.79], [9.93, 3.37, 18.46], [12.0, 1.18, 18.49], [2.04, 4.05, 18.47], [14.06, -0.97, 18.46], [4.16, 1.89, 18.52], [4.92, 4.77, 18.52], [-0.01, 6.21, 18.44], [6.21, -0.24, 18.47], [7.03, 2.67, 18.52], [7.85, 5.52, 18.47], [8.24, -2.38, 18.46], [9.1, 0.5, 18.49], [11.13, -1.67, 18.49], [8.7, 2.19, 19.66], [10.74, 0.0, 19.64], [11.54, 2.84, 19.67], [12.8, -2.11, 19.67], [2.91, 0.68, 19.66], [3.64, 3.53, 19.66], [9.51, 5.06, 19.66], [4.99, -1.45, 19.66], [5.87, 1.4, 19.66], [6.59, 4.39, 19.66], [1.61, 5.72, 19.66], [7.88, -0.72, 19.67], [4.5, 6.45, 19.66], [-4.03, 8.57, 1.41], [-0.03, 1.55, 1.4], [-1.39, 3.88, 1.44], [-2.7, 6.26, 1.43], [-1.33, 8.58, 1.44], [2.66, 1.56, 1.4], [1.3, 3.86, 1.43], [-0.01, 6.21, 1.47], [1.38, 8.52, 1.43], [5.39, 1.56, 1.4], [4.01, 3.87, 1.4], [2.71, 6.18, 1.44], [4.05, 8.52, 1.41], [8.06, 1.54, 1.4], [6.7, 3.9, 1.4], [5.38, 6.22, 1.4], [-2.7, 7.79, 3.6], [1.33, 0.79, 3.59], [-0.02, 3.1, 3.6], [-1.36, 5.44, 3.61], [0.0, 7.77, 3.61], [4.03, 0.8, 3.6], [2.68, 3.1, 3.6], [1.34, 5.42, 3.61], [2.7, 7.75, 3.6], [6.72, 0.78, 3.6], [5.37, 3.11, 3.6], [4.04, 5.43, 3.6], [5.38, 7.77, 3.59], [9.4, 0.77, 3.59], [8.04, 3.1, 3.6], [6.71, 5.44, 3.6], [-1.36, 7.0, 5.76], [2.68, 0.01, 5.79], [1.33, 2.32, 5.78], [-0.02, 4.65, 5.76], [1.35, 6.99, 5.76], [5.38, 0.02, 5.77], [4.03, 2.33, 5.8], [2.68, 4.64, 5.77], [4.03, 6.99, 5.79], [8.07, 0.01, 5.78], [6.71, 2.34, 5.8], [5.36, 4.66, 5.8], [6.7, 7.0, 5.78], [10.74, 0.01, 5.79], [9.39, 2.33, 5.79], [8.04, 4.67, 5.77], [-0.01, 6.21, 7.87], [4.04, -0.74, 7.92], [2.69, 1.56, 8.0], [1.32, 3.83, 7.92], [2.7, 6.18, 7.92], [6.76, -0.75, 7.92], [5.39, 1.57, 8.0], [4.03, 3.86, 7.99], [5.36, 6.2, 8.0], [9.41, -0.78, 8.0], [8.05, 1.57, 8.0], [6.69, 3.9, 7.99], [8.02, 6.25, 7.92], [12.09, -0.75, 8.0], [10.72, 1.55, 8.0], [9.36, 3.88, 7.92], [1.35, 5.38, 9.96], [0.03, 7.8, 9.96], [4.1, 0.77, 10.28], [2.62, 3.07, 10.28], [3.98, 5.38, 10.28], [2.7, 7.68, 10.26], [6.78, 0.75, 10.28], [5.37, 3.11, 10.3], [6.7, 5.51, 10.29], [5.4, 7.78, 10.3], [9.4, 0.75, 10.3], [8.03, 3.19, 10.28], [-1.4, 5.45, 9.96], [-2.63, 7.83, 10.26], [1.31, 0.8, 10.3], [-0.09, 3.14, 10.26], [7.42, 7.14, 12.41], [9.42, 4.85, 12.36], [4.85, -1.27, 12.36], [0.85, 2.87, 12.41], [1.83, 5.75, 12.37], [7.83, -0.68, 12.41], [2.84, 0.74, 12.4], [3.75, 3.59, 12.41], [4.58, 6.48, 12.4], [10.74, 0.0, 12.42], [5.75, 1.47, 12.42], [6.6, 4.26, 12.42], [8.68, 2.1, 12.4], [-1.68, 6.67, 13.57], [0.44, 4.53, 13.57], [1.23, 7.43, 13.57], [2.5, 2.4, 13.61], [3.34, 5.26, 13.61], [9.49, -1.17, 13.58], [4.52, 0.28, 13.61], [5.37, 3.11, 13.64], [6.19, 5.95, 13.61], [12.38, -0.49, 13.58], [7.42, 0.98, 13.61], [8.24, 3.79, 13.61], [10.35, 1.67, 13.58], [7.83, 5.49, 14.8], [9.92, 3.33, 14.79], [-0.01, 6.21, 14.75], [11.99, 1.19, 14.8], [2.08, 4.05, 14.8], [2.9, 6.94, 14.79], [3.28, -0.94, 14.79], [4.13, 1.9, 14.8], [4.94, 4.78, 14.8], [11.15, -1.67, 14.8], [6.2, -0.22, 14.8], [7.03, 2.64, 14.8], [9.09, 0.49, 14.8], [9.5, 5.02, 16.02], [11.58, 2.87, 16.03], [1.65, 5.74, 16.02], [2.89, 0.71, 16.04], [3.71, 3.58, 16.06], [4.53, 6.45, 16.05], [4.95, -1.43, 16.02], [5.78, 1.44, 16.06], [6.61, 4.3, 16.06], [12.8, -2.15, 16.03], [7.84, -0.7, 16.03], [8.68, 2.16, 16.05], [10.74, 0.0, 16.04], [8.27, 3.84, 17.29], [10.34, 1.68, 17.27], [0.41, 4.54, 17.27], [12.4, -0.49, 17.27], [2.48, 2.38, 17.29], [3.29, 5.26, 17.29], [9.09, 6.68, 17.27], [4.55, 0.23, 17.29], [5.37, 3.11, 17.32], [6.18, 5.98, 17.29], [6.6, -1.9, 17.27], [7.45, 0.97, 17.29], [9.49, -1.18, 17.27], [5.37, -3.1, 11.82]], "top_of_the_easiest_route_A": [[-0.01, 6.21, 21.76], [3.95, -0.75, 21.79], [2.63, 1.65, 21.8], [1.39, 3.95, 21.79], [2.73, 6.26, 21.79], [6.63, -0.76, 21.79], [5.28, 1.58, 21.92], [4.09, 3.95, 21.92], [5.47, 6.21, 21.8], [9.43, -0.79, 21.76], [8.0, 1.46, 21.8], [6.73, 3.8, 21.92], [8.09, 6.13, 21.79], [12.08, -0.73, 21.76], [10.71, 1.54, 21.76], [9.42, 3.81, 21.79], [9.93, 3.37, 18.46], [12.0, 1.18, 18.49], [2.04, 4.05, 18.47], [14.06, -0.97, 18.46], [4.16, 1.89, 18.52], [4.92, 4.77, 18.52], [-0.01, 6.21, 18.44], [6.21, -0.24, 18.47], [7.03, 2.67, 18.52], [7.85, 5.52, 18.47], [8.24, -2.38, 18.46], [9.1, 0.5, 18.49], [11.13, -1.67, 18.49], [8.7, 2.19, 19.66], [10.74, 0.0, 19.64], [11.54, 2.84, 19.67], [12.8, -2.11, 19.67], [2.91, 0.68, 19.66], [3.64, 3.53, 19.66], [9.51, 5.06, 19.66], [4.99, -1.45, 19.66], [5.87, 1.4, 19.66], [6.59, 4.39, 19.66], [1.61, 5.72, 19.66], [7.88, -0.72, 19.67], [4.5, 6.45, 19.66], [-4.04, 8.57, 1.41], [-0.04, 1.55, 1.41], [-1.4, 3.88, 1.44], [-2.7, 6.26, 1.43], [-1.34, 8.58, 1.42], [2.66, 1.56, 1.4], [1.29, 3.86, 1.43], [-0.01, 6.21, 1.46], [1.37, 8.52, 1.42], [5.38, 1.56, 1.39], [4.01, 3.87, 1.4], [2.7, 6.18, 1.43], [4.04, 8.53, 1.41], [8.06, 1.54, 1.4], [6.7, 3.9, 1.4], [5.38, 6.23, 1.4], [-2.69, 7.79, 3.6], [1.32, 0.79, 3.6], [-0.03, 3.1, 3.6], [-1.36, 5.44, 3.6], [0.0, 7.78, 3.58], [4.02, 0.8, 3.59], [2.67, 3.11, 3.6], [1.33, 5.43, 3.61], [2.68, 7.76, 3.59], [6.71, 0.78, 3.58], [5.36, 3.1, 3.58], [4.03, 5.43, 3.59], [5.37, 7.77, 3.6], [9.39, 0.78, 3.6], [8.04, 3.1, 3.6], [6.7, 5.44, 3.58], [-1.35, 7.01, 5.74], [2.67, 0.01, 5.79], [1.32, 2.32, 5.79], [-0.03, 4.65, 5.78], [1.33, 6.99, 5.76], [5.37, 0.01, 5.77], [4.01, 2.32, 5.78], [2.66, 4.64, 5.77], [4.0, 6.99, 5.76], [8.06, 0.01, 5.78], [6.7, 2.33, 5.77], [5.34, 4.66, 5.76], [6.7, 7.01, 5.76], [10.73, 0.01, 5.79], [9.39, 2.34, 5.79], [8.04, 4.67, 5.76], [-0.02, 6.22, 7.91], [4.04, -0.75, 7.96], [2.68, 1.55, 7.99], [1.3, 3.85, 7.96], [2.64, 6.18, 7.92], [6.73, -0.76, 7.95], [5.38, 1.56, 7.96], [4.0, 3.85, 7.96], [5.31, 6.21, 7.91], [9.38, -0.78, 7.98], [8.04, 1.57, 7.99], [6.68, 3.86, 7.91], [8.05, 6.25, 7.88], [12.09, -0.75, 8.0], [10.71, 1.56, 8.0], [9.35, 3.9, 7.97], [1.25, 5.39, 10.13], [0.05, 7.76, 10.12], [4.09, 0.78, 10.26], [2.6, 3.06, 10.27], [3.86, 5.39, 10.11], [2.72, 7.68, 10.25], [6.76, 0.76, 10.26], [5.35, 3.1, 10.24], [6.8, 5.52, 9.87], [5.37, 7.82, 10.22], [9.38, 0.75, 10.3], [8.01, 3.18, 10.27], [-1.38, 5.54, 10.15], [-2.66, 7.86, 10.3], [1.29, 0.81, 10.3], [-0.13, 3.12, 10.26], [7.38, 7.11, 12.45], [9.52, 4.92, 12.4], [4.85, -1.41, 12.39], [0.87, 2.86, 12.39], [1.71, 5.79, 12.39], [7.79, -0.66, 12.4], [2.85, 0.71, 12.38], [3.74, 3.58, 12.39], [4.42, 6.6, 12.44], [10.74, 0.0, 12.41], [5.76, 1.46, 12.4], [6.73, 4.1, 12.46], [8.7, 2.08, 12.4], [-1.68, 6.64, 13.55], [0.45, 4.54, 13.55], [1.18, 7.43, 13.54], [2.51, 2.39, 13.58], [3.33, 5.26, 13.58], [9.46, -1.14, 13.6], [4.52, 0.25, 13.58], [5.38, 3.12, 13.62], [6.19, 5.98, 13.77], [12.39, -0.51, 13.58], [7.42, 0.97, 13.61], [8.3, 3.77, 13.63], [10.36, 1.67, 13.58], [7.87, 5.49, 14.83], [9.94, 3.33, 14.79], [-0.01, 6.21, 14.75], [12.0, 1.19, 14.79], [2.08, 4.07, 14.77], [2.86, 6.94, 14.79], [3.29, -0.96, 14.78], [4.14, 1.9, 14.78], [4.96, 4.79, 14.81], [11.15, -1.65, 14.85], [6.18, -0.23, 14.78], [7.03, 2.62, 14.82], [9.09, 0.49, 14.8], [9.51, 5.01, 16.03], [11.59, 2.86, 16.03], [1.64, 5.73, 16.02], [2.9, 0.71, 16.04], [3.72, 3.58, 16.05], [4.52, 6.46, 16.05], [4.95, -1.43, 16.02], [5.78, 1.43, 16.05], [6.61, 4.29, 16.06], [12.81, -2.15, 16.05], [7.84, -0.7, 16.03], [8.69, 2.16, 16.05], [10.74, 0.02, 16.04], [8.27, 3.83, 17.3], [10.34, 1.68, 17.27], [0.42, 4.54, 17.27], [12.4, -0.48, 17.28], [2.48, 2.38, 17.29], [3.29, 5.25, 17.29], [9.09, 6.68, 17.28], [4.55, 0.24, 17.29], [5.36, 3.11, 17.32], [6.18, 5.97, 17.3], [6.6, -1.9, 17.28], [7.44, 0.97, 17.29], [9.49, -1.18, 17.28], [5.78, 5.51, 11.63]]}, "run_times": ["search for forms and paths on the learned potential PET-MAD, 25 runs (107 to 188 atoms): 2 to 1,984 s each on 8 vCPUs (AMD EPYC, Intel Xeon).", "search for forms and paths on the learned potential PET-MAD, 2 runs (186 to 188 atoms): 2,468 to 4,621 s each on 16 vCPUs (Intel Xeon).", "r²SCAN relaxations of forms, paths and saddles in the DFT code, 74 runs (186 to 188 atoms): 230 to 4,019 s each on 16 vCPUs (AMD EPYC, Intel Xeon).", "r²SCAN single point, with a search for lower electronic states, in the DFT code, 26 runs (107 to 188 atoms): 44 to 153 s each on one H100.", "PBEsol stresses of the perfect crystal, for its lattice, in the DFT code (1 atoms): 6 s on 16 vCPUs (AMD EPYC).", "PBEsol single point, with a search for lower electronic states, in the DFT code, 2 runs (187 atoms): 880 to 1,242 s each on 16 vCPUs (Intel Xeon).", "RPBE stresses of the perfect crystal, for its lattice, in the DFT code (1 atoms): 5 s on 16 vCPUs (AMD EPYC).", "RPBE single point, with a search for lower electronic states, in the DFT code, 2 runs (187 atoms): 817 to 1,185 s each on 16 vCPUs (Intel Xeon).", "PBEsol single point, with a search for lower electronic states, in the DFT code, 10 runs (107 to 188 atoms): 22 to 73 s each on one H100.", "RPBE single point, with a search for lower electronic states, in the DFT code, 10 runs (107 to 188 atoms): 24 to 85 s each on one H100.", "r²SCAN single point, with a search for lower electronic states, in the DFT code, in which at least one calculation stopped for want of memory: 95 s on 16 vCPUs (Intel Xeon).", "PBEsol single point, with a search for lower electronic states, in the DFT code, in which at least one calculation stopped for want of memory: 113 s on 16 vCPUs (Intel Xeon 6975P-C).", "PBEsol single point, with a search for lower electronic states, in the DFT code (187 atoms): 1,227 s on 32 vCPUs (AMD EPYC 9755).", "RPBE single point, with a search for lower electronic states, in the DFT code, in which at least one calculation stopped for want of memory: 99 s on 16 vCPUs (Intel Xeon 6975P-C).", "RPBE single point, with a search for lower electronic states, in the DFT code (187 atoms): 831 s on 32 vCPUs (AMD EPYC).", "r²SCAN relaxations of forms, paths and saddles in the DFT code, 6 runs (107 to 109 atoms): 191 to 1,202 s each on 8 vCPUs (AMD EPYC, Intel Xeon).", "r²SCAN single point, with a search for lower electronic states, in the DFT code (108 atoms): 765 s on 16 vCPUs (Intel Xeon)."]}